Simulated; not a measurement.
{"series": "Core-level shifts of Na in fluorite CaF₂", "what_changes": "its site, its partner and the charge", "about": "These values are gathered from the members' own records, and the series may have further members that aren't given here. A pair of members is compared in the methods that have both. The methods disagree on it if two put it in opposite orders, each by more than any stated margin, and it's otherwise too close to tell if one is within that margin. Signs are counted likewise. A percentage is null where the mean size is within the margin. Agreement between methods doesn't show that they're right.", "quantities": [{"quantity": "its Na 1s shift, against the line of Na_Ca(-1) in the same crystal, in eV", "methods_and_checks": ["Each is a ΔSCF shift in VASP, with a whole core hole, on r²SCAN's structure in a cell of 120 sites, and is positive for a higher binding energy. A small v is a vacancy. This method missed its lab check: r²SCAN's shifts of hosts' atoms were a mean 56% off those measured for the same bonds at surfaces, at interfaces and in films, mostly too large at charged defects and too small at neutral ones, and its shifts of guests were 89% off. That of Si–H in silicon had the wrong sign, and no metal's line was checked."], "members": [{"member": "La_Ca–Na_Ca(0)", "note": "The Na has 8 F at 2.35 to 2.51 Å.", "r²SCAN": 0.55, "HSE06": 0.55, "PBEsol": 0.54}, {"member": "Na_Ca–F_i(0)", "note": "The Na has 8 F at 2.18 to 2.81 Å.", "r²SCAN": 0.43, "HSE06": 0.52, "PBEsol": 0.39}, {"member": "Na_Ca–H_i(0)", "note": "The Na has 1 H at 2.18 Å and 8 F at 2.20 to 2.55 Å.", "r²SCAN": 0.7, "HSE06": 0.7, "PBEsol": 0.66}, {"member": "Na_Ca–O_F(+2)", "note": "The Na has 5 F at 2.12 to 2.56 Å and 1 O at 2.27 Å. In r²SCAN an atom of Na_Ca–O_F(+2) moved 0.46 Å from the start, which was HSE06's shape, so the two functionals may differ on its structure.", "r²SCAN": 1.56, "HSE06": 1.65, "PBEsol": 1.49}, {"member": "Na_Ca–Y_Ca(0)", "note": "The Na has 8 F at 2.37 to 2.52 Å.", "r²SCAN": 0.5, "HSE06": 0.51, "PBEsol": 0.49}, {"member": "Na_Ca–v_F(0)", "note": "The Na has 7 F at 2.28 to 2.40 Å.", "r²SCAN": 0.47, "HSE06": 0.48, "PBEsol": 0.47}], "agreement": {"margin": 0.1, "all methods": {"on_each_member's_sign": {"agree": 6, "disagree": 0}, "on_each_pair's_order": {"agree": 9, "disagree": 0, "too_close_to_tell": 6}}, "HSE06 against r²SCAN": {"on_each_member's_sign": {"agree": 6, "disagree": 0}, "on_each_pair's_order": {"agree": 9, "disagree": 0, "too_close_to_tell": 6}, "mean_difference": 0.0333, "mean_absolute_difference_as_percent_of_the_mean_size": 4.8, "mean_absolute_difference_in_changes_between_members_as_percent_of_their_mean_size": 11.3}, "PBEsol against r²SCAN": {"on_each_member's_sign": {"agree": 6, "disagree": 0}, "on_each_pair's_order": {"agree": 10, "disagree": 0, "too_close_to_tell": 5}, "mean_difference": -0.0283, "mean_absolute_difference_as_percent_of_the_mean_size": 4.0, "mean_absolute_difference_in_changes_between_members_as_percent_of_their_mean_size": 7.4}}}]}